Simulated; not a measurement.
{"series": "Sn clusters on bare C54-TiSi₂(001)", "what_changes": "the number of atoms", "about": "These values are gathered from the members' own records, and the series may have further members that aren't given here. A pair of members is compared in the methods that have both. The methods disagree on it if two put it in opposite orders, each by more than any stated margin, and it's otherwise too close to tell if one is within that margin. Signs are counted likewise. A percentage is null where the mean size is within the margin. Agreement between methods doesn't show that they're right.", "quantities": [{"quantity": "binding of the last atom, against a lone adatom, in eV", "methods_and_checks": ["Slab DFT in our DFT code, on the lowest flat and heaped clusters that a search with learned potentials and DFT found. Each semilocal method relaxed those, and any hybrid's or VASP's values are single points. A positive binding is a gain. One that breaks or much stretches a bond of the slab counts as reacted, and is used only where no other was found, or where most clusters react. A cluster is heaped if an atom sits on top of others, or stands over 1.2 Å above one and clearly further from the slab, so an upright one counts. Any other is called flat, and can be tilted, puckered or even three-dimensional. Either may be a saddle. This method missed our own marks against measurements. In r²SCAN+rVV10, dimers' binding on metals had a median error of 47% (0.09 eV; always guessing the measured median gives 34%), too strong in 6 of 14, with the right sign in 10 of 11 changes over 0.1 eV. Lone atoms' binding, nearly all on metals, had a median error of 26% (0.53 eV; always guessing the measured median gives 15%), too strong in 21 of 26, with the right sign in 48 of 62 changes over 0.1 eV. Whether the flat cluster of six is the lower gave the observed wetting in 50 of 59 pairs, and wrongly said 'wets' in 9 and 'does not wet' in 0, while guessing that metals alone are wetted gets 50. No nitride, silica or passivated face was among these. The search can miss a form's lowest cluster, and the slab, its mesh or a sheet's cell can be too small. A search of twice the effort from another seed, on 25 random pairs whose surface mostly stays intact, ended over 0.1 eV lower for 8 of 129 structures and as much higher for 1 (by at most 1.2 eV, or 11% of that one's binding against free atoms). It found 6 forms that the first hadn't, and missed 3. With a denser mesh (and a metal one layer thicker) or a wider sheet, the binding per atom of 12 clusters of four against free atoms moved by at most 0.09 eV (2%). Heaped less flat moved by at most 0.11 eV (10% of its mean size), but for one case whose new search missed the lowest heap, by 2.0 eV."], "members": [{"member": "2 atoms", "note": "Its own record lists doubts.", "r²SCAN+rVV10": -0.15, "RPBE": -0.08, "PBEsol": -0.04}, {"member": "3 atoms", "note": "Its own record lists doubts.", "r²SCAN+rVV10": -0.28, "RPBE": -0.26, "PBEsol": -0.21}, {"member": "4 atoms", "note": "Its own record lists doubts.", "r²SCAN+rVV10": -0.09, "RPBE": -0.08, "PBEsol": -0.01}, {"member": "5 atoms", "note": "Its own record lists doubts.", "r²SCAN+rVV10": -0.12, "RPBE": 0.0, "PBEsol": -0.01}, {"member": "6 atoms", "note": "Its own record lists doubts.", "r²SCAN+rVV10": -0.01, "RPBE": -0.05, "PBEsol": 0.05}], "agreement": {"margin": 0.05, "all methods": {"on_each_member's_sign": {"agree": 1, "disagree": 0, "too_close_to_tell": 4}, "on_each_pair's_order": {"agree": 4, "disagree": 0, "too_close_to_tell": 6}}, "RPBE against r²SCAN+rVV10": {"on_each_member's_sign": {"agree": 3, "disagree": 0, "too_close_to_tell": 2}, "on_each_pair's_order": {"agree": 4, "disagree": 0, "too_close_to_tell": 6}, "mean_difference": 0.036, "mean_absolute_difference_as_percent_of_the_mean_size": 40.0, "mean_absolute_difference_in_changes_between_members_as_percent_of_their_mean_size": 63.3}, "PBEsol against r²SCAN+rVV10": {"on_each_member's_sign": {"agree": 1, "disagree": 0, "too_close_to_tell": 4}, "on_each_pair's_order": {"agree": 7, "disagree": 0, "too_close_to_tell": 3}, "mean_difference": 0.086, "mean_absolute_difference_as_percent_of_the_mean_size": 66.2, "mean_absolute_difference_in_changes_between_members_as_percent_of_their_mean_size": 23.3}}}, {"quantity": "heaped less flat, for the whole cluster (positive if flat is lower), in eV", "methods_and_checks": ["Slab DFT in our DFT code, on the lowest flat and heaped clusters that a search with learned potentials and DFT found. Each semilocal method relaxed those, and any hybrid's or VASP's values are single points. A positive binding is a gain. One that breaks or much stretches a bond of the slab counts as reacted, and is used only where no other was found, or where most clusters react. A cluster is heaped if an atom sits on top of others, or stands over 1.2 Å above one and clearly further from the slab, so an upright one counts. Any other is called flat, and can be tilted, puckered or even three-dimensional. Either may be a saddle. This method missed our own marks against measurements. In r²SCAN+rVV10, dimers' binding on metals had a median error of 47% (0.09 eV; always guessing the measured median gives 34%), too strong in 6 of 14, with the right sign in 10 of 11 changes over 0.1 eV. Lone atoms' binding, nearly all on metals, had a median error of 26% (0.53 eV; always guessing the measured median gives 15%), too strong in 21 of 26, with the right sign in 48 of 62 changes over 0.1 eV. Whether the flat cluster of six is the lower gave the observed wetting in 50 of 59 pairs, and wrongly said 'wets' in 9 and 'does not wet' in 0, while guessing that metals alone are wetted gets 50. No nitride, silica or passivated face was among these. The search can miss a form's lowest cluster, and the slab, its mesh or a sheet's cell can be too small. A search of twice the effort from another seed, on 25 random pairs whose surface mostly stays intact, ended over 0.1 eV lower for 8 of 129 structures and as much higher for 1 (by at most 1.2 eV, or 11% of that one's binding against free atoms). It found 6 forms that the first hadn't, and missed 3. With a denser mesh (and a metal one layer thicker) or a wider sheet, the binding per atom of 12 clusters of four against free atoms moved by at most 0.09 eV (2%). Heaped less flat moved by at most 0.11 eV (10% of its mean size), but for one case whose new search missed the lowest heap, by 2.0 eV."], "members": [{"member": "3 atoms", "note": "Its own record lists doubts.", "r²SCAN+rVV10": 2.5, "RPBE": 1.88, "PBEsol": 2.33}, {"member": "4 atoms", "note": "Its own record lists doubts.", "r²SCAN+rVV10": 1.38, "RPBE": 1.06}, {"member": "5 atoms", "note": "Its own record lists doubts.", "r²SCAN+rVV10": 1.4, "RPBE": 1.06, "PBEsol": 1.31}, {"member": "6 atoms", "note": "Its own record lists doubts.", "r²SCAN+rVV10": 1.09, "RPBE": 0.74, "PBEsol": 0.87}], "agreement": {"margin": 0.05, "all methods": {"on_each_member's_sign": {"agree": 4, "disagree": 0}, "on_each_pair's_order": {"agree": 5, "disagree": 0, "too_close_to_tell": 1}}, "RPBE against r²SCAN+rVV10": {"on_each_member's_sign": {"agree": 4, "disagree": 0}, "on_each_pair's_order": {"agree": 5, "disagree": 0, "too_close_to_tell": 1}, "mean_difference": -0.407, "mean_absolute_difference_as_percent_of_the_mean_size": 25.6, "mean_absolute_difference_in_changes_between_members_as_percent_of_their_mean_size": 21.4}, "PBEsol against r²SCAN+rVV10": {"on_each_member's_sign": {"agree": 3, "disagree": 0}, "on_each_pair's_order": {"agree": 3, "disagree": 0}, "mean_difference": -0.16, "mean_absolute_difference_as_percent_of_the_mean_size": 9.6, "mean_absolute_difference_in_changes_between_members_as_percent_of_their_mean_size": 9.2}}}]}